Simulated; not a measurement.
{"series": "Adsorption of oxidants on GaAs(100)-(2×2), ending in As dimers with one H each", "what_changes": "the oxidant", "about": "These values are gathered from the members' own records, and the series may have further members that aren't given here. A pair of members is compared in the methods that have both. The methods disagree on it if two put it in opposite orders, each by more than any stated margin, and it's otherwise too close to tell if one is within that margin. Signs are counted likewise. A percentage is null where the mean size is within the margin. Agreement between methods doesn't show that they're right.", "quantities": [{"quantity": "adsorption energy, in eV", "methods_and_checks": ["Plane-wave PAW DFT, with one adsorbate in a periodic slab's cell. A learned potential proposed the poses, r²SCAN+rVV10 relaxed the best, and the other functionals took its lowest structure, which they relaxed again on metals and left as it was elsewhere, so another form may be lower in them. Each value is for the lowest structure found in which the adsorbate stays whole, counted from the clean slab and the free adsorbate, and is negative for binding. A member that reacted in every start, or in effect in its lowest structure, is missing. Reactions weren't searched for and no barrier was calculated, so a member with no remark on a lower product may be only metastable too. Members can also differ in their cell, as each one's coverage shows, and unlike surfaces in their slab's thickness and in how fully they're ended."], "members": [{"member": "H2O", "note": "0.8 per nm²; no bond to the surface; its class is unchecked against measurements", "r²SCAN+rVV10": -0.36, "rev-vdW-DF2": -0.28, "RPBE-D3": -0.27, "HSE06-D3": -0.33, "ωB97M-V": -0.38}, {"member": "O2", "note": "0.8 per nm²; O bonded to the surface's Ga at 1.91 Å, with 2 As–Ga bonds of the slab opened, reaching below the outermost atoms; its class is unchecked against measurements", "r²SCAN+rVV10": -1.2, "rev-vdW-DF2": -1.32, "RPBE-D3": -0.92, "HSE06-D3": -0.9, "ωB97M-V": -1.4}, {"member": "O3", "note": "0.8 per nm²; O bonded to the surface's As at 1.88 Å, with 2 As–Ga bonds of the slab opened, reaching below the outermost atoms; the search also met a lower product of a reaction, at -4.66 eV in r²SCAN+rVV10; its class is unchecked against measurements", "r²SCAN+rVV10": -2.43, "rev-vdW-DF2": -2.27, "RPBE-D3": -1.9, "HSE06-D3": -2.21, "ωB97M-V": -2.7}], "agreement": {"margin": 0.05, "all methods": {"on_each_member's_sign": {"agree": 3, "disagree": 0}, "on_each_pair's_order": {"agree": 3, "disagree": 0}}, "rev-vdW-DF2 against r²SCAN+rVV10": {"on_each_member's_sign": {"agree": 3, "disagree": 0}, "on_each_pair's_order": {"agree": 3, "disagree": 0}, "mean_difference": 0.04, "mean_absolute_difference_as_percent_of_the_mean_size": 9.0, "mean_absolute_difference_in_changes_between_members_as_percent_of_their_mean_size": 13.5}, "RPBE-D3 against r²SCAN+rVV10": {"on_each_member's_sign": {"agree": 3, "disagree": 0}, "on_each_pair's_order": {"agree": 3, "disagree": 0}, "mean_difference": 0.3, "mean_absolute_difference_as_percent_of_the_mean_size": 22.6, "mean_absolute_difference_in_changes_between_members_as_percent_of_their_mean_size": 21.3}, "HSE06-D3 against r²SCAN+rVV10": {"on_each_member's_sign": {"agree": 3, "disagree": 0}, "on_each_pair's_order": {"agree": 3, "disagree": 0}, "mean_difference": 0.183, "mean_absolute_difference_as_percent_of_the_mean_size": 13.8, "mean_absolute_difference_in_changes_between_members_as_percent_of_their_mean_size": 13.0}, "ωB97M-V against r²SCAN+rVV10": {"on_each_member's_sign": {"agree": 3, "disagree": 0}, "on_each_pair's_order": {"agree": 3, "disagree": 0}, "mean_difference": -0.163, "mean_absolute_difference_as_percent_of_the_mean_size": 12.3, "mean_absolute_difference_in_changes_between_members_as_percent_of_their_mean_size": 12.1}}}]}